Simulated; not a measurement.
{"formula": "Mn3CuAl4", "space_group": "P4/mmm", "property": "orbital make-up of the electronic states", "method": {"name": "r²SCAN, with Löwdin's projections of the states", "program": "our DFT code", "known_error": "In our tests on 61 crystals, our DFT code and VASP agreed within 0.05 eV on a centre and 1 point on a share nine times in ten, but another choice of orbitals often changes a share by 10 to 60% of itself, and typically moves a centre by 0.1 eV, or by 0.3 for an early metal's d and 0.7 for a metal's p."}, "notes": ["Our DFT code projects the states on free atoms' orbitals, made orthogonal by Löwdin's method, and our own script averages over energy, so counts and shares are approximate.", "A shell's centre is the mean energy of the middle 80% of its filled states, over all its element's atoms, and its marks are the means around their 10% and 90% points. Its count includes its share of the bonds, so a formally empty shell has one too.", "Energies are from the Fermi level, and states are counted down to −12 eV, or −17 for Al 3p. A shell may have gaps between its marks, so its centre is a mean and needn't be a level. Weight in a distant band can pull a mark far out, and the centre too.", "Densities of states are of both spins, and are converged to about 5%, except beside narrow peaks and in dips. Those at the Fermi level are averaged over about 0.1 eV, so beside a steep edge they take in its tail.", "The rest of the states lies in shells that aren't named, such as most elements' outer s, or in no orbital, as between the atoms. Most metals' empty p shells aren't projected on, so their neighbours' counts and shares take in part of that weight.", "The remaining notes are on the crystal's structure and ground state.", "r²SCAN can give a metal moments that are too large, or that the real one lacks, and can choose the wrong order.", "r²SCAN's large moments on Mn made several metals' volumes over 5% too large in our tests."], "structure": {"cell": {"a": 2.794, "c": 13.933}, "sites": [["Mn", "1a", 0, 0, 0], ["Mn", "2g", 0, 0, 0.2555], ["Cu", "1b", 0, 0, 0.5], ["Al", "2h", 0.5, 0.5, 0.1275], ["Al", "2h", 0.5, 0.5, 0.3813]], "relaxed_in": "r²SCAN", "starting_structure": "a guess, made by putting other elements into another crystal's structure, and relaxing or resizing it with learned potentials"}, "values": {"filled_shells": {"Mn 3d": {"electrons_per_atom": 5.8, "centre_eV": -2.41, "lower_mark_eV": -4.3, "upper_mark_eV": -0.7}, "Cu 3d": {"electrons_per_atom": 9.7, "centre_eV": -4.23, "lower_mark_eV": -5.4, "upper_mark_eV": -3.1}, "Al 3p": {"electrons_per_atom": 2.5, "centre_eV": -3.96, "lower_mark_eV": -7.9, "upper_mark_eV": -0.9}}, "states_at_the_fermi_level_per_eV_per_atom": 0.33, "mean_states_per_eV_per_atom_in_ranges_from_the_fermi_level": {"−1.5 to 0 eV": 0.54, "−0.3 to 0 eV": 0.33, "0 to 0.3 eV": 0.35, "0 to 1.5 eV": 0.43}, "shares_at_the_fermi_level_percent": {"Mn 3d": 61, "Al 3p": 24, "Cu 3d": 2, "the rest": 13}, "states_at_the_fermi_level_per_eV_per_atom_of_its_element": {"Mn 3d": 0.54, "Cu 3d": 0.046, "Al 3p": 0.16}}, "ground_state": {"method": "r²SCAN", "program": "our DFT code", "energy_above_hull_meV_per_atom": 1, "magnetic_order": "antiferromagnetic"}, "notes_on_the_results": {"notes": ["Within 1.5 eV of the Fermi level the density of states, per eV and atom and averaged over about 0.1 eV, is highest (0.83) at −0.80 eV. Within 1.5 eV of the Fermi level it is lowest (0.31) at +0.70 eV."]}, "run_times": {"this_property": ["Our DFT code, r²SCAN single point with density of states (16 atoms, 507 k-points, 1,587-point k-mesh for the density of states, spin-polarised): 37 s on 16 vCPUs (AMD EPYC)."]}}